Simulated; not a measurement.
{"formula": "Sr3Sb2O", "space_group": "Pbam", "property": "Bader charges", "method": {"name": "r²SCAN+rVV10, with Bader's analysis of the density", "program": "our DFT code", "known_error": "In our tests on over 100 crystals, our DFT code's and VASP's mean charges of an element differed by 0.01 e in the median, and by about 0.3 e at most, in perchlorates, where our DFT code's match a calculation with all the electrons."}, "notes": ["A Bader charge is not an oxidation state: in a salt it's usually smaller, and in an alloy it also counts how the atoms share the space.", "Our own script averages the atoms' charges, and gives any maximum of the density on a bond between two like atoms of a non-metal or metalloid to those atoms.", "The values leave out spin–orbit coupling."], "caution": "The crystal's structure or ground state is in some doubt; see the notes after the results.", "values": {"mean_charges_e": {"Sr": 1.44, "Sb": -1.4, "O": -1.52}, "mean_basin_volumes_Å3": {"Sr": 20.2, "Sb": 46.6, "O": 19.6}}, "structure": {"cell": {"a": 11.822, "b": 12.132, "c": 4.838}, "sites": [["Sr", "4g", 0.029, 0.1732, 0], ["Sr", "4g", 0.1811, 0.5198, 0], ["Sr", "4h", 0.2463, 0.7375, 0.5], ["Sb", "4h", 0.0094, 0.3824, 0.5], ["Sb", "4h", 0.1175, 0.9746, 0.5], ["O", "4g", 0.2291, 0.1959, 0]], "relaxed_in": "r²SCAN+rVV10", "starting_structure": "a guess, made by putting other elements into another crystal's structure, and relaxing or resizing it with learned potentials"}, "ground_state": {"method": "r²SCAN+rVV10", "program": "our DFT code", "energy_above_hull_meV_per_atom": 45, "magnetic_order": "none"}, "notes_on_the_results": {"notes": ["The remaining notes are on the crystal's structure and ground state.", "In r²SCAN+rVV10, a gap as narrow as this crystal's is often half the real one, or less."]}, "run_times": {"this_property": ["Our DFT code, r²SCAN+rVV10 single point with Bader charges (24 atoms, 72 k-points): 18 s on 16 vCPUs (AMD EPYC)."]}}